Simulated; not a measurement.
{"subject": "Diffusion of C as an interstitial along the coincidence interface of Al3Sc(111) with N-terminated TiN(111)", "series": ["Interstitials diffusing along the coincidence interface of Al3Sc(111) with N-terminated TiN(111), in which the moving element changes", "Diffusion of C as an interstitial along interfaces of Al3Sc (L12), in which the liner or cap changes"], "method": "Plane-wave PAW r²SCAN, at a cutoff of 510 eV, with no spin–orbit coupling, zero-point energy, tunnelling or entropy. The periodic cell has 156 sites and one defect, 10.0 Å from its images. Its size is fixed, as are the atoms at its second interface, 13.0 Å away through the Al3Sc and 8.8 Å on the other side. The perfect crystal's cell has 108 sites, and meshes that are about as dense. A learned potential proposed the defect's forms and the hops between them, some of several atoms at once, from 4.5 Å into the Al3Sc, where heights are negative, to 1.0 Å beyond the interface. The guest wasn't tried on the sites of the TiN or inside that, where it may lie lower. An optimiser of ours then relaxed on r²SCAN's forces the forms that might be lowest, and the forms and saddles of the lowest routes, aiming at 0.03 eV/Å, on 4 k-points and with a Gaussian smearing of 0.25 eV. Those runs had no spin. Hops in which atoms pass from site to site in a ring round the cell, or that take an antisite about half its width from the rest of the defect, were left out. Each relaxed hop was traced from end to end, in steps that move no atom by more than about 1 Å, so a short one may have no points but its ends and its top. No frequencies were calculated. Each energy is a single point on 27 k-points, with a search for lower electronic states, extrapolated from a smearing of 0.15 eV. There the program solves a few k-points and interpolates to the rest, and the search's trials take a coarser mesh. The other methods are such single points on r²SCAN's deciding structures, on 27 k-points, scaled to their own volume of Al3Sc: PBEsol (480 eV, lengths × 0.9961) and RPBE (480 eV, lengths × 1.0128). Lengths, charges and moments are r²SCAN's. A route is a chain of hops that carries C on without end, at least partly along the named direction, and its migration barrier is its highest point over that defect's lowest form. Each migration barrier counts from the lowest state in its own cell, so where the interface binds the mover it can have a higher one than the crystal and still carry more.", "known_errors": "In random cases without a gap, a second search, twice as hard and on another potential, changed the easiest direction's value by 0.03 eV on average (2% of the mean value), and by over 0.1 eV in 4 of 32, and the other direction's by 0.02 eV on average (1% of the mean value), and by over 0.1 eV in 3 of 32. In tests, mostly of metals' grain boundaries, a new search in a cell of about twice the area changed the easiest direction's value by 0.15 eV on average (8% of the mean value), and by over 0.1 eV in 7 of 12, and the other direction's by 0.13 eV on average (6% of the mean value), and by over 0.1 eV in 3 of 11. One ordered boundary or interface at 0 K isn't a real one, which is more disordered and has many routes.", "lab_check": "This sort missed its lab check, of activation energies along wires' interfaces. Differences between liners or caps were off by 0.39 eV, or 128% of their measured size. Real liners and caps are often amorphous, and ours are crystals.", "clean_interface": {"method": "r²SCAN", "surface_cells_of_wire_and_partner": [1, 4], "angle_between_their_shortest_lattice_vectors_deg": 0.0, "wire_strain_percent": 0, "partner_principal_strains_percent": [-3.4, -3.4], "wire_thickness_A": 13.0, "partner_thickness_A": 8.8, "wire_atoms_in_a_full_layer": 12, "wire_atoms_added_at_the_interface": 0, "wires_outer_layers": [{"atoms": 12, "spacing_from_the_partners_first_layer_A": 1.15}], "pairs_across_the_interface": {"Al-N": {"shortest_A": 1.98, "within_2.3_A": {"pairs_per_nm2": 31.1, "mean_A": 1.98}}, "Al-Ti": {"shortest_A": 2.95, "within_3.37_A": {"pairs_per_nm2": 31.1, "mean_A": 2.96}}, "Sc-N": {"shortest_A": 2.16, "within_2.89_A": {"pairs_per_nm2": 10.4, "mean_A": 2.16}}, "Sc-Ti": {"shortest_A": 3.1, "within_3.96_A": {"pairs_per_nm2": 10.4, "mean_A": 3.1}}}, "work_of_separation_J_m2": 4.72, "work_of_parting_one_layer_within_the_wire_J_m2": 2.67, "found_by": "learned potentials' searches over translations and the number of the wire's formula units, with the lowest forms relaxed in r²SCAN. The orientation and termination were chosen, and the interface was kept sharp."}, "in_the_perfect_crystal": [{"defect": "C as an interstitial", "searched": {"PET-MAD": {"starts": 29, "forms": 3, "paths": 36}, "r²SCAN": {"forms": 3, "paths": 3}}, "forms": [{"form": "A", "C": {"neighbours_A": {"Al": [2.03, 2.03, 2.03, 2.03], "Sc": [2.17, 2.17]}, "next_atom_beyond_those_A": 3.58, "Voronoi_volume_A3": 8.9, "Bader_charge_e": -3.26}, "over_the_lowest_form_eV": {"r²SCAN": 0.0}}, {"form": "B", "C": {"neighbours_A": {"Al": [1.88, 1.88, 2.11, 2.12]}, "next_atom_beyond_those_A": 2.43, "Voronoi_volume_A3": 9.7, "Bader_charge_e": -3.13}, "over_the_lowest_form_eV": {"r²SCAN": 1.51}}], "main_hops": [{"hop": 1, "between_forms": ["B", "B"], "atoms_that_move_A": [["C", 1.8]], "C_at_the_top": {"neighbours_A": {"Al": [1.91, 2.14, 2.17, 2.17, 2.21]}, "next_atom_beyond_those_A": 3.0, "Voronoi_volume_A3": 10.8}, "top_over_its_two_ends_eV": {"r²SCAN": [0.3, 0.3]}, "top_over_the_lowest_form_eV": {"r²SCAN": 1.81}}, {"hop": 2, "between_forms": ["A", "B"], "atoms_that_move_A": [["C", 1.61]], "C_at_the_top": {"neighbours_A": {"Al": [1.87, 1.87, 2.37], "Sc": [2.14, 2.33]}, "next_atom_beyond_those_A": 2.91, "Voronoi_volume_A3": 10.5, "Bader_charge_e": -2.75}, "top_over_its_two_ends_eV": {"r²SCAN": [1.98, 0.47]}, "top_over_the_lowest_form_eV": {"r²SCAN": 1.98}}], "lowest_route_in_any_direction": {"hops_in_a_repeat": 3, "repeat_A": 4.09, "highest_hop": 2, "migration_barrier_eV": {"r²SCAN": 1.98, "PBEsol": 1.91, "RPBE": 1.75}}}], "at_the_interface": [{"defect": "C as an interstitial", "searched": {"PET-MAD": {"starts": 122, "forms": 23, "paths": 67}, "r²SCAN": {"forms": 6, "paths": 3, "further_tops_looked_at": 4}}, "forms": [{"form": "A", "C": {"height_A": -4.17, "neighbours_A": {"Al": [2.02, 2.03, 2.03, 2.03], "Sc": [2.16, 2.17]}, "next_atom_beyond_those_A": 3.56, "Voronoi_volume_A3": 8.9}, "over_the_lowest_form_eV": {"r²SCAN": 0.0}}, {"form": "B", "C": {"height_A": -4.17, "neighbours_A": {"Al": [2.02, 2.02, 2.03, 2.03], "Sc": [2.17, 2.18]}, "next_atom_beyond_those_A": 3.56, "Voronoi_volume_A3": 8.9}, "over_the_lowest_form_eV": {"r²SCAN": 0.0}}, {"form": "C", "C": {"height_A": -1.86, "neighbours_A": {"Al": [2.03, 2.04, 2.06, 2.07], "Sc": [2.15, 2.17], "N": [2.58]}, "next_atom_beyond_those_A": 3.52, "Voronoi_volume_A3": 9.1}, "over_the_lowest_form_eV": {"r²SCAN": 0.2}}, {"form": "D", "C": {"height_A": -1.82, "neighbours_A": {"Al": [1.86, 1.89]}, "next_atom_beyond_those_A": 2.13, "Voronoi_volume_A3": 9.8}, "over_the_lowest_form_eV": {"r²SCAN": 0.83}}, {"form": "E", "C": {"height_A": -1.82, "neighbours_A": {"Al": [1.86, 1.89]}, "next_atom_beyond_those_A": 2.13, "Voronoi_volume_A3": 9.9}, "over_the_lowest_form_eV": {"r²SCAN": 0.84}}], "main_hops": [{"hop": 1, "between_forms": ["E", "E"], "atoms_that_move_A": [["C", 1.57], ["Al", 0.94], ["Al", 0.94]], "C_at_the_top": {"height_A": -2.01, "neighbours_A": {"Al": [1.82, 1.97, 1.98], "Sc": [2.13]}, "next_atom_beyond_those_A": 3.02, "Voronoi_volume_A3": 11.4}, "top_over_its_two_ends_eV": {"r²SCAN": [0.17, 0.17]}, "top_over_the_lowest_form_eV": {"r²SCAN": 1.01}}, {"hop": 2, "between_forms": ["E", "D"], "atoms_that_move_A": [["C", 1.06]], "C_at_the_top": {"height_A": -1.85, "neighbours_A": {"Al": [1.9, 2.02, 2.02]}, "next_atom_beyond_those_A": 2.33, "Voronoi_volume_A3": 10.4}, "top_over_its_two_ends_eV": {"r²SCAN": [0.19, 0.19]}, "top_over_the_lowest_form_eV": {"r²SCAN": 1.03}}, {"hop": 3, "between_forms": ["C", "D"], "atoms_that_move_A": [["C", 1.59]], "C_at_the_top": {"height_A": -1.91, "neighbours_A": {"Al": [1.86, 1.92], "Sc": [2.1, 2.31]}, "next_atom_beyond_those_A": 2.56, "Voronoi_volume_A3": 10.6}, "top_over_its_two_ends_eV": {"r²SCAN": [0.91, 0.27]}, "top_over_the_lowest_form_eV": {"r²SCAN": 1.11}}], "lowest_route_along_[10-1]": {"hops_in_a_repeat": 5, "repeat_A": {"[10-1]": 2.89, "[-12-1]": 5.0}, "highest_hop": 3, "migration_barrier_eV": {"r²SCAN": 1.11, "PBEsol": 1.14, "RPBE": 1.02}}, "lowest_route_along_[-12-1]": {"hops_in_a_repeat": 5, "repeat_A": {"[10-1]": 2.89, "[-12-1]": 5.0}, "highest_hop": 3, "migration_barrier_eV": {"r²SCAN": 1.11, "PBEsol": 1.14, "RPBE": 1.02}}}], "result": {"in the perfect crystal": {"migration_barrier_eV": {"r²SCAN": 1.98, "PBEsol": 1.91, "RPBE": 1.75}}, "along [10-1]": {"migration_barrier_eV": {"r²SCAN": 1.11, "PBEsol": 1.14, "RPBE": 1.02}}, "along [-12-1]": {"migration_barrier_eV": {"r²SCAN": 1.11, "PBEsol": 1.14, "RPBE": 1.02}}, "segregation_energy_eV_negative_if_bound": {"r²SCAN": -0.12, "PBEsol": -0.1, "RPBE": -0.1}, "easiest_top_over_the_lowest_state_in_the_perfect_crystal_eV": {"r²SCAN": 0.98, "PBEsol": 1.04, "RPBE": 0.92}, "easiest_direction_less_the_perfect_crystal_eV": {"r²SCAN": -0.87, "PBEsol": -0.76, "RPBE": -0.73}, "agreement": "The methods agree on the sign. In r²SCAN, PBEsol and RPBE the migration barrier is lower along the interface. They span 0.14 eV, or 16% of the largest.", "with_the_segregation_energy_counted": {"about": "That difference plus the segregation energy is the change in the activation energy of the flux that this defect carries, while it's dilute and in equilibrium with the perfect crystal. A strongly bound one soon fills its sites, and then gains less. Another defect may carry more.", "easiest_direction_less_the_perfect_crystal_eV": {"r²SCAN": -0.99, "PBEsol": -0.86, "RPBE": -0.83}, "agreement": "The methods agree on the sign. In r²SCAN, PBEsol and RPBE that flux has a lower activation energy along the interface. They span 0.16 eV, or 16% of the largest."}, "log10_rates": {"about": "The common logarithm of (kT/h) exp(−E/kT), per second, with that migration barrier as E. The prefactor is assumed, and entropies and correlation are left out, so it may be off by a few powers of ten. It's for a defect that is already there.", "at_100_C": {"easiest direction": {"r²SCAN": -2.1, "PBEsol": -2.5, "RPBE": -0.9, "spread": 1.6}, "perfect crystal": {"r²SCAN": -13.9, "PBEsol": -12.9, "RPBE": -10.7, "spread": 3.2}}, "at_400_C": {"easiest direction": {"r²SCAN": 4.8, "PBEsol": 4.6, "RPBE": 5.5, "spread": 0.9}, "perfect crystal": {"r²SCAN": -1.7, "PBEsol": -1.2, "RPBE": 0.0, "spread": 1.7}}}}, "structures": {"of": "C as an interstitial, at the interface, relaxed in r²SCAN", "cell_A": [[8.6688, 5.0049, 0.0], [-8.6688, 5.0049, 0.0], [2.8896, -1.6683, 21.8474]], "interface_at_z_A": 10.92, "symbols": "Sc Al Al Al Ti Ti Ti Ti N N N N Sc Al Al Al Ti Ti Ti Ti N N N N Sc Al Al Al Ti Ti Ti Ti N N N N Sc Al Al Al Sc Al Al Al Sc Al Al Al Sc Al Al Al Al Al Al Sc N N N N Ti Ti Ti Ti N N N N Ti Ti Ti Ti N N N N Sc Al Al Al Sc Al Al Al Sc Al Al Al Sc Al Al Al Al Al Al Sc N N N N Ti Ti Ti Ti N N N N Ti Ti Ti Ti N N N N Sc Al Al Al Sc Al Al Al Sc Al Al Al Sc Al Al Al Al Al Al Sc N N N N Ti Ti Ti Ti N N N N Ti Ti Ti Ti N N N N C", "lowest_form_A": [[4.33, 0.84, 20.41], [-0.05, 3.37, 20.22], [1.44, 0.79, 20.22], [2.93, 3.37, 20.22], [7.22, -0.83, 17.76], [2.89, 1.67, 17.79], [4.33, -0.82, 17.79], [5.76, 1.67, 17.79], [5.8, -0.01, 19.09], [1.44, 2.51, 19.23], [2.85, -0.01, 19.09], [4.33, 2.54, 19.09], [1.44, 5.84, 20.41], [-2.94, 8.37, 20.22], [-1.45, 5.79, 20.22], [0.04, 8.37, 20.22], [4.33, 4.18, 17.76], [0.0, 6.68, 17.79], [1.44, 4.18, 17.79], [2.88, 6.68, 17.79], [2.91, 4.99, 19.09], [-1.45, 7.51, 19.23], [-0.04, 4.99, 19.09], [1.44, 7.55, 19.09], [7.22, 5.84, 20.41], [2.84, 8.37, 20.22], [4.33, 5.79, 20.22], [5.82, 8.37, 20.22], [10.11, 4.18, 17.76], [5.78, 6.68, 17.79], [7.22, 4.18, 17.79], [8.65, 6.68, 17.79], [8.69, 4.99, 19.09], [4.33, 7.51, 19.23], [5.74, 4.99, 19.09], [7.22, 7.55, 19.09], [4.33, 0.83, 0.82], [-0.01, 3.34, 0.84], [1.44, 0.82, 0.84], [2.89, 3.34, 0.84], [-1.46, 4.16, 3.2], [2.91, 1.66, 3.21], [1.43, 4.17, 3.2], [0.01, 1.66, 3.21], [1.45, 2.5, 5.59], [5.76, 0.0, 5.57], [4.33, 2.54, 5.55], [2.9, 0.0, 5.57], [4.33, 0.96, 8.0], [-0.01, 3.38, 7.91], [1.41, 0.9, 7.97], [2.85, 3.39, 7.94], [2.91, 1.67, 10.42], [4.33, -0.77, 10.41], [5.74, 1.67, 10.42], [-1.46, 4.19, 10.2], [2.91, 0.03, 11.54], [4.33, 2.48, 11.55], [5.74, 0.03, 11.54], [1.43, 2.52, 11.4], [4.33, 0.85, 12.87], [-0.01, 3.35, 12.83], [1.43, 0.84, 12.83], [2.89, 3.36, 12.84], [2.88, 1.68, 14.07], [7.22, -0.82, 14.05], [5.78, 1.68, 14.07], [4.33, -0.83, 14.07], [4.33, 2.51, 15.31], [2.88, 0.01, 15.31], [1.44, 2.51, 15.31], [5.77, 0.01, 15.31], [2.88, 3.34, 16.56], [1.44, 0.85, 16.56], [0.0, 3.34, 16.56], [4.33, 0.84, 16.57], [1.43, 5.84, 0.82], [-2.91, 8.35, 0.84], [-1.46, 5.83, 0.84], [-0.0, 8.34, 0.84], [-4.34, 9.18, 3.18], [-0.02, 6.66, 3.21], [-1.45, 9.17, 3.21], [-2.92, 6.67, 3.21], [-1.46, 7.5, 5.59], [2.86, 4.99, 5.55], [1.41, 7.48, 5.54], [-0.02, 5.0, 5.58], [1.45, 5.88, 7.94], [-2.86, 8.39, 7.94], [-1.42, 5.9, 7.97], [-0.01, 8.38, 7.91], [0.04, 6.67, 10.39], [1.44, 4.24, 10.4], [2.84, 6.67, 10.4], [-4.34, 9.18, 10.22], [0.03, 5.04, 11.53], [1.44, 7.49, 11.53], [2.85, 5.04, 11.53], [-1.44, 7.53, 11.4], [1.44, 5.85, 12.86], [-2.9, 8.36, 12.84], [-1.45, 5.84, 12.83], [0.0, 8.36, 12.83], [-0.01, 6.69, 14.07], [4.33, 4.18, 14.06], [2.89, 6.69, 14.07], [1.44, 4.18, 14.07], [1.44, 7.52, 15.31], [-0.01, 5.01, 15.31], [-1.45, 7.52, 15.31], [2.88, 5.02, 15.31], [-0.01, 8.35, 16.56], [-1.45, 5.85, 16.56], [-2.89, 8.35, 16.56], [1.44, 5.85, 16.57], [7.23, 5.84, 0.82], [2.87, 8.34, 0.83], [4.33, 5.82, 0.82], [5.79, 8.34, 0.84], [1.45, 9.16, 3.2], [5.8, 6.65, 3.17], [4.33, 9.17, 3.17], [2.86, 6.65, 3.17], [4.33, 7.42, 5.51], [8.67, 5.0, 5.58], [7.25, 7.48, 5.54], [5.8, 4.99, 5.55], [7.2, 5.88, 7.94], [2.91, 8.38, 7.94], [4.33, 5.83, 7.94], [5.75, 8.38, 7.94], [5.81, 6.67, 10.4], [7.22, 4.24, 10.4], [8.62, 6.67, 10.39], [1.45, 9.2, 10.2], [5.8, 5.04, 11.53], [7.22, 7.49, 11.53], [8.63, 5.04, 11.53], [4.33, 7.52, 11.4], [7.22, 5.85, 12.86], [2.87, 8.36, 12.83], [4.33, 5.84, 12.83], [5.78, 8.36, 12.83], [5.77, 6.69, 14.07], [10.11, 4.18, 14.05], [8.67, 6.69, 14.07], [7.22, 4.18, 14.07], [7.22, 7.52, 15.31], [5.77, 5.01, 15.31], [4.33, 7.52, 15.31], [8.66, 5.01, 15.31], [5.77, 8.35, 16.56], [4.33, 5.85, 16.56], [2.89, 8.35, 16.56], [7.22, 5.85, 16.57], [4.33, -0.8, 6.75]], "top_of_the_easiest_route_A": [[4.33, 0.84, 20.41], [-0.05, 3.37, 20.22], [1.44, 0.79, 20.22], [2.93, 3.37, 20.22], [7.22, -0.83, 17.76], [2.89, 1.67, 17.79], [4.33, -0.82, 17.79], [5.76, 1.67, 17.79], [5.8, -0.01, 19.09], [1.44, 2.51, 19.23], [2.85, -0.01, 19.09], [4.33, 2.54, 19.09], [1.44, 5.84, 20.41], [-2.94, 8.37, 20.22], [-1.45, 5.79, 20.22], [0.04, 8.37, 20.22], [4.33, 4.18, 17.76], [0.0, 6.68, 17.79], [1.44, 4.18, 17.79], [2.88, 6.68, 17.79], [2.91, 4.99, 19.09], [-1.45, 7.51, 19.23], [-0.04, 4.99, 19.09], [1.44, 7.55, 19.09], [7.22, 5.84, 20.41], [2.84, 8.37, 20.22], [4.33, 5.79, 20.22], [5.82, 8.37, 20.22], [10.11, 4.18, 17.76], [5.78, 6.68, 17.79], [7.22, 4.18, 17.79], [8.65, 6.68, 17.79], [8.69, 4.99, 19.09], [4.33, 7.51, 19.23], [5.74, 4.99, 19.09], [7.22, 7.55, 19.09], [4.34, 0.85, 0.81], [0.0, 3.36, 0.83], [1.45, 0.83, 0.83], [2.9, 3.35, 0.82], [-1.42, 4.18, 3.16], [2.91, 1.69, 3.18], [1.46, 4.19, 3.19], [0.03, 1.68, 3.18], [1.47, 2.52, 5.57], [5.8, 0.02, 5.48], [4.35, 2.55, 5.48], [2.92, 0.0, 5.53], [4.35, 0.96, 7.81], [0.03, 3.36, 7.93], [1.49, 0.86, 7.93], [2.88, 3.4, 7.91], [2.85, 1.7, 10.4], [4.31, -0.83, 10.64], [5.78, 1.65, 10.41], [-1.53, 4.16, 10.16], [2.9, 0.05, 11.5], [4.32, 2.45, 11.51], [5.75, 0.06, 11.6], [1.41, 2.52, 11.4], [4.31, 0.87, 12.89], [-0.02, 3.35, 12.82], [1.43, 0.83, 12.83], [2.89, 3.35, 12.83], [2.86, 1.68, 14.08], [7.22, -0.83, 14.06], [5.78, 1.68, 14.08], [4.32, -0.84, 14.08], [4.32, 2.51, 15.32], [2.88, 0.01, 15.32], [1.43, 2.5, 15.31], [5.77, 0.01, 15.32], [2.87, 3.34, 16.56], [1.44, 0.85, 16.56], [-0.0, 3.34, 16.56], [4.33, 0.84, 16.57], [1.45, 5.85, 0.81], [-2.89, 8.36, 0.82], [-1.43, 5.84, 0.82], [0.02, 8.36, 0.83], [-4.32, 9.2, 3.16], [0.02, 6.68, 3.2], [-1.42, 9.2, 3.2], [-2.87, 6.7, 3.17], [-1.43, 7.52, 5.57], [2.9, 5.03, 5.54], [1.47, 7.51, 5.54], [0.02, 5.02, 5.54], [1.49, 5.9, 7.94], [-2.85, 8.38, 7.92], [-1.4, 5.92, 7.93], [0.03, 8.35, 7.9], [0.02, 6.63, 10.4], [1.42, 4.24, 10.39], [2.84, 6.64, 10.4], [-4.34, 9.15, 10.18], [0.0, 5.03, 11.52], [1.44, 7.48, 11.54], [2.84, 5.02, 11.53], [-1.44, 7.52, 11.42], [1.44, 5.85, 12.86], [-2.91, 8.35, 12.83], [-1.45, 5.84, 12.85], [-0.0, 8.35, 12.84], [-0.01, 6.68, 14.07], [4.32, 4.17, 14.06], [2.89, 6.68, 14.07], [1.43, 4.17, 14.06], [1.43, 7.51, 15.31], [-0.01, 5.01, 15.31], [-1.45, 7.52, 15.32], [2.88, 5.01, 15.31], [-0.01, 8.35, 16.56], [-1.45, 5.85, 16.56], [-2.89, 8.35, 16.56], [1.44, 5.84, 16.57], [7.24, 5.85, 0.81], [2.88, 8.36, 0.82], [4.34, 5.84, 0.82], [5.8, 8.36, 0.82], [1.47, 9.18, 3.17], [5.81, 6.68, 3.17], [4.35, 9.2, 3.17], [2.9, 6.68, 3.18], [4.35, 7.5, 5.5], [8.7, 5.01, 5.54], [7.27, 7.49, 5.48], [5.81, 5.03, 5.54], [7.28, 5.83, 7.93], [3.05, 8.41, 7.97], [4.39, 5.9, 7.94], [5.91, 8.3, 7.67], [5.8, 6.59, 10.41], [7.22, 4.22, 10.4], [8.59, 6.66, 10.39], [1.41, 9.18, 10.22], [5.8, 5.01, 11.53], [7.19, 7.48, 11.52], [8.62, 5.03, 11.54], [4.33, 7.47, 11.44], [7.22, 5.84, 12.87], [2.85, 8.34, 12.87], [4.32, 5.82, 12.84], [5.8, 8.35, 12.87], [5.76, 6.68, 14.07], [10.1, 4.18, 14.06], [8.66, 6.68, 14.07], [7.21, 4.17, 14.07], [7.21, 7.51, 15.32], [5.77, 5.01, 15.31], [4.32, 7.51, 15.32], [8.66, 5.01, 15.31], [5.76, 8.35, 16.56], [4.33, 5.85, 16.56], [2.89, 8.34, 16.56], [7.22, 5.84, 16.57], [-3.52, 4.44, 9.01]]}, "run_times": ["search for forms and paths on the learned potential PET-MAD (157 atoms): 961 s on 16 vCPUs (AMD EPYC).", "r²SCAN relaxations of forms, paths and saddles in the DFT code, 14 runs (109 to 157 atoms): 192 to 1,661 s each on 8 vCPUs (AMD EPYC, Intel Xeon).", "search for forms and paths on the learned potential PET-MAD, 9 runs (109 to 157 atoms): 3 to 1,370 s each on 8 vCPUs (AMD EPYC, Intel Xeon).", "r²SCAN single point, with a search for lower electronic states, in the DFT code, 8 runs (157 atoms): 38 to 61 s each on one H100.", "PBEsol stresses of the perfect crystal, for its lattice, in the DFT code (4 atoms): 5 s on 16 vCPUs (AMD EPYC).", "PBEsol single point, with a search for lower electronic states, in the DFT code, 3 runs (157 atoms): 25 to 31 s each on one H100.", "RPBE stresses of the perfect crystal, for its lattice, in the DFT code (4 atoms): 5 s on 16 vCPUs (AMD EPYC).", "RPBE single point, with a search for lower electronic states, in the DFT code, 3 runs (157 atoms): 24 to 29 s each on one H100.", "r²SCAN single point, with a search for lower electronic states, in the DFT code (156 atoms): 31 s on one H200.", "PBEsol single point, with a search for lower electronic states, in the DFT code (156 atoms): 17 s on one H200.", "RPBE single point, with a search for lower electronic states, in the DFT code (156 atoms): 18 s on one H200.", "r²SCAN single point, with a search for lower electronic states, in the DFT code, 5 runs (108 to 109 atoms): 342 to 1,072 s each on 8 vCPUs (AMD EPYC, Intel Xeon).", "PBEsol single point, with a search for lower electronic states, in the DFT code, 3 runs (108 to 109 atoms): 115 to 136 s each on 8 vCPUs (AMD EPYC, Intel Xeon).", "RPBE single point, with a search for lower electronic states, in the DFT code, 3 runs (108 to 109 atoms): 118 to 136 s each on 8 vCPUs (AMD EPYC, Intel Xeon)."]}